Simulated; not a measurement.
{"property": "how strain changes a point defect's energies", "host": "4H-SiC", "formula": "SiC", "defect": "Cl on a site of C paired with Ga on a site of Si", "symbol": "Cl_C–Ga_Si", "method": "Plane-wave PAW DFT, in a supercell of 400 sites with one k-point at Γ, Gaussian smearing of 0.01 eV and no symmetry, at 0 K and without vibrations, dispersion or spin–orbit coupling. Each charge starts from its own lowest site, structure and spin, which a search of many sites, rebonded shapes and random moves had found in r²SCAN and HSE06, without strain and with an older build. HSE06 relaxed the atoms to 0.005 eV/Å without strain, and to 0.01 at each strain of the series. DD-r²SCAN and r²SCAN each moved the atoms again, without strain. Each method has its own lattice and elastic constants, and its cutoff's middle is 390 eV in HSE06, 450 eV in DD-r²SCAN and 450 eV in r²SCAN. DD-r²SCAN is a dielectric-dependent global hybrid on r²SCAN, whose 15.1% of exact exchange is the inverse of r²SCAN's optical permittivity. G₀W₀ gives only the slope of the host's gap, on r²SCAN's orbitals and lattice and among 6×6×2 k-points. Each relaxed cell was searched for lower electronic states, with an open shell's net spin held. A strained one starts from the unstrained structure and magnetic order, so another form may come lower under strain. Dipoles come from the stress less the perfect supercell's, averaged over the defect's own symmetry. Charged formation energies have Kumagai and Oba's correction, with r²SCAN's static permittivity and its slope in the strain. Their dipoles take the band edge's own slope, in place of the program's estimated offset.", "known_error": "Against measurements, and as a share of their mean size, HSE06 missed the volumes of 12 dopants in Si, Ge, GaAs and diamond by 20% on average, the pressure shifts of 16 levels in Si, Ge, GaAs and InP by 19%, and the traceless dipoles of 6 defects in Si and diamond by 26%, with every clear sign right. Most of those levels' shifts are largely the band's own. No other host was checked, and so no oxide or nitride.", "definitions": "Strain and stress are positive in tension. The conventional cell's a lies along x and its b in the plane of x and y, and tensors are listed as xx, yy, zz, yz, xz and xy. The elastic dipole is minus the formation energy's slope in the strain, with the atoms' chemical potentials fixed. The relaxation volume is that energy's slope in the pressure, where 1 Å³ is 6.24 meV/GPa. It's the crystal's change of volume at a fixed number of sites. An atom's listed neighbours are only its nearest, and may leave out bonds that are over about a tenth longer. A charged defect's values depend on where its electrons go, and have the Fermi level tied to the valence band's top unless they name the conduction band. Where a strain splits either edge, dipoles and slopes take its mean, while the series takes the highest valence state and the lowest conduction one. Under biaxial strain the crystal is a film on the named plane with a free face, and under uniaxial stress a bar along the named direction with free sides, both by linear elasticity. Slopes are for the printed orientation under each equivalent plane or direction. The series takes at each sign the one that lowers the energy most, as if the defect could turn. Each charge is oriented and turned by itself, so the difference of two charges' printed slopes needn't be a level's. The values hold only for the printed form and its copies under the host's symmetry. Any form on an unlike site or along an unlike bond (basal instead of along c, or the reverse) wasn't strained, though it can lie close in energy and have slopes of the other sign.", "notes": ["By the search it can also take the charge -2 and -1, at which it wasn't strained."], "host_crystal": {"space_group": "P6_3mc", "a_b_c_Å": {"HSE06": [3.073, 3.073, 10.056], "DD-r²SCAN": [3.069, 3.069, 10.048], "r²SCAN": [3.078, 3.078, 10.077]}, "volume_per_atom_Å3": {"HSE06": 10.28, "DD-r²SCAN": 10.25, "r²SCAN": 10.33}, "bulk_modulus_GPa": {"HSE06": 233, "DD-r²SCAN": 235, "r²SCAN": 227}, "elastic_constants_in_HSE06_GPa": {"C11": 528, "C12": 115, "C13": 58, "C33": 577, "C44": 171, "C66": 207}, "band_gap_eV": {"HSE06": 3.15, "DD-r²SCAN": 3.51, "r²SCAN": 2.61}, "gap_under_pressure_meV_per_GPa": {"HSE06": 2.4, "DD-r²SCAN": 3.0, "r²SCAN": 2.2, "G₀W₀": 4.4}, "dipole_to_add_per_unit_charge_for_the_conduction_band_in_HSE06_eV": [-2.6, -2.6, 6.7, 0.0, 0.0, 0.0]}, "states": [{"charge": 2, "net_spin_μB": 0, "structure_in_HSE06": {"point_group_within_0.1_Å": "m", "in_words": "One Ga has 3 C at 1.93 Å and 1 Cl at 2.38 Å, and lies 0.41 Å from a site of Si, which in the perfect crystal has 4 neighbours at a mean 1.89 Å. One Cl has 3 Si at 2.25 to 2.33 Å and 1 Ga at 2.38 Å, and lies on a site of C, which in the perfect crystal has 4 neighbours at a mean 1.88 Å. The host's other largest moves are Si by 0.52 Å, Si by 0.37 Å and Si by 0.37 Å.", "nearest_atoms_Å": ["Ga 0.00 1.11 0.42", "Cl 0.00 -1.11 -0.42", "C 0.00 0.73 2.32", "C 1.65 1.68 -0.39", "C -1.65 1.68 -0.39", "Si 1.83 -2.10 0.41", "Si -1.83 -2.10 0.41", "Si 0.00 -1.04 -2.75"]}, "Bader_charges_and_volumes_in_HSE06": "Ga +1.33 e and 9.7 Å³; Cl -0.89 e and 18.2 Å³; the perfect host's C -2.87 e and 16.3 Å³; the perfect host's Si +2.87 e and 4.3 Å³", "elastic_dipole_eV": {"HSE06": [24.0, 20.8, 13.8, -1.3, 0.0, 0.0], "DD-r²SCAN": [24.1, 20.8, 13.7, -1.3, 0.0, 0.0], "r²SCAN": [24.0, 20.7, 13.6, -1.3, 0.0, 0.0]}, "relaxation_volume_Å3": {"HSE06": 13.4, "DD-r²SCAN": 13.3, "r²SCAN": 13.7}, "relaxation_volume_with_the_Fermi_level_at_the_conduction_band_Å3": {"HSE06": 14.2, "DD-r²SCAN": 14.3, "r²SCAN": 14.4}, "slopes_of_the_formation_energy": {"meV_per_%_of_biaxial_strain": {"(0 0 1)": {"HSE06": -420, "DD-r²SCAN": -424, "r²SCAN": -423}}, "meV_per_%_of_strain_under_uniaxial_stress": {"[1 0 0]": {"HSE06": -185, "DD-r²SCAN": -189, "r²SCAN": -188}, "[1 1 0], [0 1 0]": {"HSE06": -157, "DD-r²SCAN": -159, "r²SCAN": -159}}}}, {"charge": 1, "net_spin_μB": 1, "structure_in_HSE06": {"point_group_within_0.04_Å": "m", "in_words": "One Ga has 3 C at 1.93 Å and 1 Cl at 2.36 Å, and lies 0.39 Å from a site of Si, which in the perfect crystal has 4 neighbours at a mean 1.89 Å. One Cl has 2 Si at 2.22 Å, 1 Ga at 2.36 Å and 1 Si at 2.46 Å, and lies on a site of C, which in the perfect crystal has 4 neighbours at a mean 1.88 Å. The host's other largest moves are Si by 0.61 Å, Si by 0.36 Å and Si by 0.36 Å. The largest moments, in μB, are 0.24 on Si.", "nearest_atoms_Å": ["Ga 0.00 0.00 -1.18", "Cl 0.00 0.00 1.18", "C 0.00 -1.90 -1.48", "C 1.65 0.96 -1.48", "C -1.65 0.96 -1.48", "Si 1.83 1.07 1.84", "Si -1.83 1.07 1.84", "Si 0.00 -2.34 1.93"]}, "Bader_charges_and_volumes_in_HSE06": "Ga +1.34 e and 9.6 Å³; Cl -0.87 e and 18.2 Å³", "elastic_dipole_eV": {"HSE06": [23.5, 26.1, 14.4, -0.2, 0.0, 0.0], "DD-r²SCAN": [23.5, 26.2, 14.5, -0.2, 0.0, 0.0], "r²SCAN": [23.3, 25.8, 14.0, -0.2, 0.0, 0.0]}, "relaxation_volume_Å3": {"HSE06": 14.7, "DD-r²SCAN": 14.6, "r²SCAN": 14.8}, "relaxation_volume_with_the_Fermi_level_at_the_conduction_band_Å3": {"HSE06": 15.0, "DD-r²SCAN": 15.0, "r²SCAN": 15.2}, "slopes_of_the_formation_energy": {"meV_per_%_of_biaxial_strain": {"(0 0 1)": {"HSE06": -467, "DD-r²SCAN": -470, "r²SCAN": -466}}, "meV_per_%_of_strain_under_uniaxial_stress": {"[1 0 0]": {"HSE06": -169, "DD-r²SCAN": -172, "r²SCAN": -171}, "[1 1 0], [0 1 0]": {"HSE06": -193, "DD-r²SCAN": -195, "r²SCAN": -194}}}}, {"charge": 0, "net_spin_μB": 0, "structure_in_HSE06": {"point_group_within_0.1_Å": "m", "in_words": "One Ga has 3 C at 1.93 Å and 1 Cl at 2.35 Å, and lies 0.36 Å from a site of Si, which in the perfect crystal has 4 neighbours at a mean 1.89 Å. One Cl has 2 Si at 2.21 Å, 1 Ga at 2.35 Å and 1 Si at 2.57 Å, and lies on a site of C, which in the perfect crystal has 4 neighbours at a mean 1.88 Å. The host's other largest moves are Si by 0.73 Å, Si by 0.36 Å and Si by 0.36 Å.", "nearest_atoms_Å": ["Ga 0.00 0.00 -1.18", "Cl 0.00 0.00 1.18", "C 0.00 -1.90 -1.50", "C 1.65 0.96 -1.50", "C -1.65 0.96 -1.50", "Si 1.82 1.07 1.81", "Si -1.82 1.07 1.81", "Si 0.00 -2.45 1.95"]}, "Bader_charges_and_volumes_in_HSE06": "Ga +1.34 e and 9.6 Å³; Cl -0.86 e and 18.3 Å³", "elastic_dipole_eV": {"HSE06": [22.6, 27.7, 17.1, -0.6, 0.0, 0.0], "DD-r²SCAN": [22.5, 27.9, 17.4, -0.7, 0.0, 0.0], "r²SCAN": [22.3, 27.3, 16.6, -0.5, 0.0, 0.0]}, "relaxation_volume_Å3": {"HSE06": 15.5, "DD-r²SCAN": 15.4, "r²SCAN": 15.6}, "slopes_of_the_formation_energy": {"meV_per_%_of_biaxial_strain": {"(0 0 1)": {"HSE06": -469, "DD-r²SCAN": -473, "r²SCAN": -466}}, "meV_per_%_of_strain_under_uniaxial_stress": {"[1 0 0]": {"HSE06": -154, "DD-r²SCAN": -156, "r²SCAN": -157}, "[1 1 0], [0 1 0]": {"HSE06": -201, "DD-r²SCAN": -205, "r²SCAN": -201}}}}], "levels": [{"transition": "(+2/+1)", "notes": ["These charges' lowest forms are different centres, on unlike sites, along unlike axes or with their parts exchanged. So this level and its shifts hold only if the defect can move from one to the other."], "above_the_valence_band_eV": {"HSE06": 2.17, "DD-r²SCAN": 2.27, "r²SCAN": 1.67}, "growth_of_its_distance_from_the_valence_band_meV_per_GPa": {"HSE06": 8, "DD-r²SCAN": 8, "r²SCAN": 7}, "growth_of_its_distance_from_the_conduction_band_meV_per_GPa": {"HSE06": -5, "DD-r²SCAN": -5, "r²SCAN": -5}}, {"transition": "(+1/0)", "above_the_valence_band_eV": {"HSE06": 2.44, "DD-r²SCAN": 2.63, "r²SCAN": 2.0}, "growth_of_its_distance_from_the_valence_band_meV_per_GPa": {"HSE06": 5, "DD-r²SCAN": 5, "r²SCAN": 5}, "growth_of_its_distance_from_the_conduction_band_meV_per_GPa": {"HSE06": -3, "DD-r²SCAN": -2, "r²SCAN": -2}}], "agreement_of_the_methods": "Each of the defect's volumes and slopes has 3 methods. Of the 17 that aren't close to zero, they agree on every sign, and their range is a median 2% of the largest size. They agree on the order of the charges' volumes.", "series_in_HSE06": {"hydrostatic_pressure": {"volume_change_%": [-1.5, 0.0, 1.5], "pressure_GPa": [3.6, 0.0, -3.38], "band_gap_eV": [3.154, 3.146, 3.137], "charge_+2": {"change_in_formation_energy_meV": [295, 0, -291], "the_same_at_the_conduction_band_meV": [311, 0, -309], "mean_distance_from_Ga_to_its_3_nearest_C_Å": [1.919, 1.928, 1.937], "mean_distance_from_Cl_to_its_3_nearest_Si_Å": [2.261, 2.273, 2.285]}, "charge_+1": {"change_in_formation_energy_meV": [322, 0, -317], "the_same_at_the_conduction_band_meV": [330, 0, -326], "mean_distance_from_Ga_to_its_3_nearest_C_Å": [1.918, 1.927, 1.936], "mean_distance_from_Cl_to_its_3_nearest_Si_Å": [2.283, 2.297, 2.31]}, "charge_0": {"change_in_formation_energy_meV": [339, 0, -334], "mean_distance_from_Ga_to_its_3_nearest_C_Å": [1.921, 1.93, 1.939], "mean_distance_from_Cl_to_its_2_nearest_Si_Å": [2.198, 2.208, 2.218]}, "(+2/+1)_between_different_centres_above_the_valence_band_eV": [2.202, 2.175, 2.148], "(+1/0)_above_the_valence_band_eV": [2.457, 2.439, 2.422]}, "biaxial_strain_on_(0 0 1)": {"strain_%": [-2.0, -1.0, 0.0, 1.0, 2.0], "stress_GPa": [-13.71, -6.58, 0.0, 6.06, 11.62], "volume_change_per_unit_strain": 1.8, "band_gap_eV": [2.986, 3.073, 3.146, 3.145, 3.042], "rise_of_the_valence_top_beyond_its_mean_slope_meV": [14, 3, 0, 62, 158], "charge_+2": {"change_in_formation_energy_meV": [874, 429, 0, -297, -524], "the_same_at_the_conduction_band_meV": [554, 283, 0, -299, -732], "mean_distance_from_Ga_to_its_3_nearest_C_Å": [1.91, 1.919, 1.928, 1.938, 1.947], "mean_distance_from_Cl_to_its_3_nearest_Si_Å": [2.245, 2.259, 2.273, 2.287, 2.302]}, "charge_+1": {"change_in_formation_energy_meV": [939, 469, 0, -407, -784], "the_same_at_the_conduction_band_meV": [780, 396, 0, -408, -888], "mean_distance_from_Ga_to_its_3_nearest_C_Å": [1.896, 1.911, 1.927, 1.943, 1.96], "mean_distance_from_Cl_to_its_3_nearest_Si_Å": [2.255, 2.276, 2.297, 2.318, 2.34]}, "charge_0": {"change_in_formation_energy_meV": [914, 464, 0, -474, -958], "mean_distance_from_Ga_to_its_3_nearest_C_Å": [1.899, 1.914, 1.93, 1.946, 1.963], "mean_distance_from_Cl_to_its_2_nearest_Si_Å": [2.174, 2.191, 2.208, 2.226, 2.244]}, "(+2/+1)_between_different_centres_above_the_valence_band_eV": [2.24, 2.214, 2.175, 2.064, 1.915], "(+1/0)_above_the_valence_band_eV": [2.414, 2.434, 2.439, 2.372, 2.266]}, "uniaxial_stress_along_[1 0 0]_unless_another_is_named": {"strain_%": [-1.0, 0.0, 1.0], "stress_GPa": [-5.12, 0.0, 4.87], "volume_change_per_unit_strain": 0.71, "band_gap_eV": [3.04, 3.146, 3.068], "rise_of_the_valence_top_beyond_its_mean_slope_meV": [55, 0, 50], "charge_+2": {"direction": ["[1 1 0]", null, "[1 0 0]"], "change_in_formation_energy_meV": [264, 0, -90], "the_same_at_the_conduction_band_meV": [52, 0, -245], "mean_distance_from_Ga_to_its_3_nearest_C_Å": [1.926, 1.928, 1.935], "mean_distance_from_Cl_to_its_3_nearest_Si_Å": [2.269, 2.273, 2.282]}, "charge_+1": {"direction": ["[1 0 0]", null, "[1 1 0]"], "change_in_formation_energy_meV": [220, 0, -149], "the_same_at_the_conduction_band_meV": [114, 0, -227], "mean_distance_from_Ga_to_its_3_nearest_C_Å": [1.921, 1.927, 1.933], "mean_distance_from_Cl_to_its_3_nearest_Si_Å": [2.289, 2.297, 2.305]}, "charge_0": {"direction": ["[1 0 0]", null, "[1 1 0]"], "change_in_formation_energy_meV": [149, 0, -210], "mean_distance_from_Ga_to_its_3_nearest_C_Å": [1.924, 1.93, 1.936], "mean_distance_from_Cl_to_its_2_nearest_Si_Å": [2.196, 2.208, 2.213]}, "(+2/+1)_between_different_centres_above_the_valence_band_eV": [2.13, 2.175, 2.115], "(+1/0)_above_the_valence_band_eV": [2.368, 2.439, 2.379]}}, "run_times": ["HSE06 relaxation and search for lower states of the perfect supercell, in the DFT code (400 atoms): 36 s on one H200.", "HSE06 relaxation and search for lower states, in the DFT code, 3 runs (400 atoms): 37 to 42 s each on one H100.", "HSE06 relaxations and searches for lower states under strain of the perfect supercell, in the DFT code, 3 runs (400 atoms): 63 to 113 s each on one H200.", "HSE06 relaxations and searches for lower states under strain of the perfect supercell, in the DFT code (400 atoms): 61 s on one H100.", "HSE06 relaxations and searches for lower states under strain, in the DFT code, 3 runs (400 atoms): 212 to 266 s each on one H100.", "DD-r²SCAN relaxation and search for lower states of the perfect supercell, in the DFT code (400 atoms): 45 s on one H100.", "DD-r²SCAN relaxation and search for lower states, in the DFT code, 3 runs (400 atoms): 46 to 48 s each on one H100.", "r²SCAN relaxation and search for lower states of the perfect supercell, in the DFT code (400 atoms): 122 s on 16 vCPUs (AMD EPYC).", "r²SCAN relaxation and search for lower states, in the DFT code, 3 runs (400 atoms): 229 to 317 s each on 16 vCPUs (Intel Xeon 6975P-C, Intel Xeon Platinum 8488C)."]}